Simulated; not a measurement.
{"property": "nucleation of a metal on a surface: a small cluster, flat against heaped", "metal": "Ti", "atoms": 2, "substrate": "bare RuAl(110)", "series": ["Ti clusters on bare RuAl(110), by the number of atoms", "Clusters of 2 atoms on bare RuAl(110), by the metal", "Clusters of 2 Ti atoms, by the substrate"], "slab": "The slab was cut from the bulk crystal, with 4 atomic layers. The lowest 2 are held at the bulk's places. Its cell has 64 atoms. In r²SCAN+rVV10 this slab is slightly lower with weak magnetic moments, which may be an artefact of the functional.", "method": "Plane-wave PAW DFT, with a dipole correction, a 3×3 k-mesh and 0.15 eV of Gaussian smearing, from which the energies are extrapolated to none. PBEsol (cutoff 420 eV) chose the structures. r²SCAN+rVV10 (450 eV) and RPBE (420 eV) relaxed those again wherever they give a value, with no wider search. All are on r²SCAN+rVV10's lattice. In the DFT code each final energy had a search for lower electronic states with collinear spins, which doesn't try every magnetic order. There is no spin–orbit, zero-point or thermal term, and no vibrations were calculated. The free atom is in each method's lowest state, which needn't be the real atom's.", "search": "The learned potentials PET-MAD-S v1.6.0 and PET-OMat-S v1.0.0 (with D3) and a third one relaxed 350 random, grown and altered starts, and any that split or came within 4.3 Å of its periodic image was dropped. PBEsol at 420 eV on a 2×2 k-mesh shifted off Γ began to relax 5 of their low structures, and went on with 1, of which 1 had the full settings. A potential also chose some of the relaxations' steps, but every structure here ends on DFT's own forces (at most 0.06 eV/Å, or 0.08 in the other relaxed methods).", "definitions": "A cluster is heaped if an atom sits on top of others, or stands over 1.2 Å above one and clearly further from the slab, so an upright one counts. Any other is called flat, and can be tilted, puckered or even three-dimensional. Either may be a saddle. One under which a bond of the slab has parted counts apart, as reacted. Reactions, alloying and defects weren't searched for. But for their difference, the energies are of the lower of flat and heaped, and a positive binding is a gain.", "known_errors": "This method missed our own marks against measurements. In r²SCAN+rVV10, dimers' binding on metals had a median error of 47% (0.09 eV; always guessing the measured median gives 34%), too strong in 6 of 14, with the right sign in 10 of 11 changes over 0.1 eV. Lone atoms' binding, nearly all on metals, had a median error of 26% (0.53 eV; always guessing the measured median gives 15%), too strong in 21 of 26, with the right sign in 48 of 62 changes over 0.1 eV. Whether the flat cluster of six is the lower gave the observed wetting in 50 of 59 pairs, and wrongly said 'wets' in 9 and 'does not wet' in 0, while guessing that metals alone are wetted gets 50. No nitride, silica or passivated face was among these. A search of twice the effort from another seed, on 25 random pairs of this sort, ended over 0.1 eV lower for 8 of 129 structures and as much higher for 1 (by at most 1.2 eV, or 11% of that one's binding against free atoms). It found 6 forms that the first hadn't, and missed 3. With a denser mesh (and a metal one layer thicker) or a wider sheet, the binding per atom of 12 clusters of four against free atoms moved by at most 0.09 eV (2%). Heaped less flat moved by at most 0.11 eV (10% of its mean size), but for one case whose new search missed the lowest heap, by 2.0 eV.", "doubts": ["Some of these results are doubtful; see the notes after them."], "energies_eV": {"binding per atom, against lone adatoms": {"PBEsol": -0.12, "r²SCAN+rVV10": -0.09, "RPBE": -0.11}, "binding of the last atom, against a lone adatom": {"PBEsol": -0.23, "r²SCAN+rVV10": -0.18, "RPBE": -0.22}, "energy per atom over the bulk metal": {"PBEsol": -0.64, "r²SCAN+rVV10": -0.64, "RPBE": -0.44}, "binding per atom, against free atoms": {"PBEsol": 6.46, "r²SCAN+rVV10": 5.51, "RPBE": 5.26}}, "agreement_on_the_sign": {"binding per atom, against lone adatoms": "all 3 methods agree"}, "forms_not_found": {"heaped": "Of the heaped structures that PBEsol followed, 1 became flat."}, "structures_in_PBEsol": {"surface_cell_ang": [[11.91, 0.0], [-5.95, 8.42]], "flat": {"shape": "a line", "raised_atoms": 0, "distances_between_neighbours_ang": [3.39], "each_atom's_nearest_in_the_slab_ang": ["Ru 2.16, Ru 2.36", "Ru 2.16, Ru 2.36"], "heights_over_the_clean_slab's_highest_atom_but_H_ang": [1.73, 1.73], "largest_move_of_a_slab_atom_but_H_ang": 0.12, "bader_charge_e": 1.59, "atoms'_Hirshfeld_moments_muB": [0.0, 0.0], "moment_of_the_cell_muB": 0.0, "work_function_eV": 3.49, "binding_within_the_cluster_lifted_off_and_frozen_eV": 1.42, "binding_of_that_frozen_cluster_to_the_slab_eV": 11.5, "distance_to_its_periodic_image_ang": 8.5, "atoms_from_its_middle_ang": ["Ti -1.70 0.00 0.00", "Ti 1.70 0.00 0.00"], "nearest_slab_atoms_ang": ["Ru 2.97 0.00 -1.75", "Ru -2.97 0.00 -1.75", "Ru 0.00 0.00 -1.64", "Al 1.48 2.20 -1.72", "Al -1.48 -2.20 -1.72", "Al -1.48 2.20 -1.72", "Al 1.48 -2.20 -1.72"]}}, "lone_adatom": {"binding_against_the_free_atom_eV": {"PBEsol": 6.57, "r²SCAN+rVV10": 5.6, "RPBE": 5.37}, "in_PBEsol": {"each_atom's_nearest_in_the_slab_ang": ["Ru 2.24, Ru 2.25"], "heights_over_the_clean_slab's_highest_atom_but_H_ang": [1.69], "largest_move_of_a_slab_atom_but_H_ang": 0.08, "bader_charge_e": 0.81, "atoms'_Hirshfeld_moments_muB": [0.0], "moment_of_the_cell_muB": 0.0, "work_function_eV": 4.04}}, "free_atom's_unpaired_electrons": {"PBEsol": 4.0, "r²SCAN+rVV10": 4.0, "RPBE": 3.7}, "bulk_metal_cohesive_energy_eV": {"PBEsol": 5.82, "r²SCAN+rVV10": 4.87, "RPBE": 4.81}, "clean_slab_in_PBEsol": {"work_function_eV": 4.78}, "notes_on_the_results": {"doubts": ["The program questioned the state or energy of the lone adatom in r²SCAN+rVV10 (unconfirmed_state) and the clean slab in r²SCAN+rVV10 (lower_energy_magnetic_state).", "The clean slab is magnetic in r²SCAN+rVV10, which may be an artefact, and the energies there include whatever of that magnetism the metal quenches."]}, "run_times": ["relaxations with a learned potential, and not DFT, 5 runs (65 to 66 atoms): 1 to 15 s each on one shared H100.", "search for a cluster's structures on the learned potential PET-MAD-S v1.6.0, 2 runs (65 to 66 atoms): 209 to 256 s each on 8 vCPUs (AMD EPYC, Intel Xeon).", "search for a cluster's structures on the learned potential PET-OMat-S v1.0.0, 2 runs (65 to 66 atoms): 102 to 271 s each on 8 vCPUs (AMD EPYC).", "PBEsol points of a first look at a cluster, in the DFT code, 5 runs (65 to 66 atoms): 11 s each on one H100.", "PBEsol points of a first look at a cluster (first steps chosen on PET-MAD-S v1.6.0, corrected to them), in the DFT code, 2 runs (65 to 66 atoms): 18 to 19 s each on one H100.", "PBEsol points of a first look at a cluster (first steps chosen on PET-OMat-S v1.0.0, corrected to them), in the DFT code, 3 runs (65 to 66 atoms): 17 to 23 s each on one H100.", "PBEsol points that relax a cluster, with the search for lower states (first steps chosen on PET-MAD-S v1.6.0, corrected to them), in the DFT code, 2 runs (65 to 66 atoms): 24 to 41 s each on one H100.", "r²SCAN+rVV10 points that relax a cluster, with the search for lower states (first steps chosen on PET-MAD-S v1.6.0, corrected to them), in the DFT code, 2 runs (65 to 66 atoms): 45 to 54 s each on one H100.", "RPBE points that relax a cluster, with the search for lower states (first steps chosen on PET-MAD-S v1.6.0, corrected to them), in the DFT code, 2 runs (65 to 66 atoms): 26 s each on one H100.", "PBEsol single points of a cluster lifted off its slab, with the search for lower states, in the DFT code (2 atoms): 20 s on one H100.", "r²SCAN+rVV10 relaxation of a clean slab (64 atoms): 774 s on 16 vCPUs (AMD EPYC).", "PBEsol relaxation of a clean slab, 2 runs (64 atoms): 38 to 125 s each on 16 vCPUs (AMD EPYC).", "test of whether clusters break a slab's bonds, on the learned potential PET-MAD-S v1.6.0 (68 atoms): 113 s on 4 vCPUs (AMD EPYC).", "test of whether clusters break a slab's bonds, on the learned potential PET-OMat-S v1.0.0 (68 atoms): 89 s on 4 vCPUs (AMD EPYC).", "drawing of a cluster's random starts, 14 runs (65 to 70 atoms): 2 to 5 s each on 4 vCPUs (AMD EPYC, Intel Xeon).", "RPBE relaxation of a clean slab, 2 runs (64 atoms): 53 to 185 s each on 16 vCPUs (AMD EPYC, Intel Xeon).", "PBEsol single point of a clean slab, with the search for lower states, in the DFT code (64 atoms): 132 s on 16 vCPUs (AMD EPYC).", "PBEsol states of a free atom in the DFT code (1 atoms): 24 s on 8 vCPUs (AMD EPYC).", "PBEsol relaxation of a bulk metal in the DFT code (2 atoms): 9 s on 8 vCPUs (AMD EPYC).", "r²SCAN+rVV10 single point of a clean slab, with the search for lower states, in the DFT code (64 atoms): 672 s on 16 vCPUs (Intel Xeon).", "r²SCAN+rVV10 states of a free atom in the DFT code (1 atoms): 146 s on 8 vCPUs (AMD EPYC).", "r²SCAN+rVV10 relaxation of a bulk metal in the DFT code (2 atoms): 12 s on 8 vCPUs (AMD EPYC).", "RPBE single point of a clean slab, with the search for lower states, in the DFT code (64 atoms): 166 s on 16 vCPUs (Intel Xeon).", "RPBE states of a free atom in the DFT code (1 atoms): 65 s on 8 vCPUs (AMD EPYC).", "RPBE relaxation of a bulk metal in the DFT code (2 atoms): 9 s on 8 vCPUs (AMD EPYC)."]}